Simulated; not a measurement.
{"formula": "MnPd3Au2", "space_group": "Cmmm", "property": "magnetic ground state among collinear orders", "method": {"name": "r²SCAN", "program": "dft", "known_error": "On metals of V to Ni other than oxides and halides in our tests, it told rightly whether a magnet has a net moment or is an antiferromagnet in 82 of 96, made strong magnets' net moments 14% too large on average, and gave moments to 13 of 22 that have no magnetic order. Its competing phases and elements may have used any of our builds. Put on one zero, their energies agreed within 0.13 meV per atom in nine of ten, but about one magnetic run in fifty ended in another state."}, "notes": ["The moments are spins alone, and a site's is that within a sphere whose radius is about 0.4 of its atom's shortest bond.", "A label such as Pd1 counts that element's sites, in the structure's order.", "The values with spin–orbit coupling rest on a further run, with no atom moved and the spins started along c. All the others leave it out.", "Moments that are too large can reverse the polarisation's sign, as they do in iron.", "In our tests r²SCAN made most magnetic metals' net moments too large, a few by over half. A weak moment can be several times too large, and even a large one may not be real."], "caution": "Some of these results are doubtful; see the notes after them.", "structure": {"cell": {"a": 4.048, "b": 12.131, "c": 3.848}, "sites": [["Mn", "2a", 0, 0, 0], ["Pd", "2c", 0.5, 0, 0.5], ["Pd", "4j", 0, 0.164, 0.5], ["Au", "4i", 0, 0.3365, 0]], "relaxed_in": "r²SCAN", "starting_structure": "a guess, made by putting other elements into another crystal's structure, and relaxing or resizing it with learned potentials"}, "values": {"magnetic_order": "ferromagnetic", "kind_of_order_is_decided_in_this_method": false, "net_moment_μB_per_formula_unit": 4.87, "magnetisation_T": 0.6, "site_moments_μB": {"Mn": 4.28, "Pd1": 0.17, "Pd2": 0.14, "Au": 0.04}, "spin_polarisation_at_fermi_level_percent": -10, "with_spin_orbit": {"sizes_of_spin_moments_μB": {"Mn": 4.27, "Pd": 0.16}, "net_spin_moment_μB_per_formula_unit": 4.92}, "without_it_on_the_same_k_points": {"sizes_of_spin_moments_μB": {"Mn": 4.28, "Pd": 0.16}, "net_spin_moment_μB_per_formula_unit": 4.94}, "list_of_orders": [{"order": "parallel spins", "energy_meV_per_magnetic_atom": 0}, {"order": "spins opposed in none of the Mn–Mn pairs at 3.87 Å, none at 4.03 Å and all at 6.38 Å", "energy_meV_per_magnetic_atom": 1.1}, {"order": "spins opposed in all of the Mn–Mn pairs at 3.87 Å, none at 4.03 Å and none at 6.38 Å", "energy_meV_per_magnetic_atom": 5.7}, {"order": "spins opposed in all of the Mn–Mn pairs at 3.87 Å, none at 4.03 Å and all at 6.38 Å", "energy_meV_per_magnetic_atom": 7.3}]}, "ground_state": {"method": "r²SCAN", "program": "dft", "energy_above_hull_meV_per_atom": 0}, "notes_on_the_results": {"notes": ["By their coarse meshes of k-points, the list's energies can be several meV off.", "The polarisation is averaged over about 0.1 eV, and is negative since it favours the minority spin.", "The magnetic order is undecided, since the lowest states are too close to rank with confidence. One of them has opposed spins and no net moment, and the values are for another.", "No state is clearly lower than this one, of those found from seven collinear starts. The list's distances and energies, per Mn, are from rougher runs with fewer k-points, on the structure relaxed from parallel spins. With the two compared states relaxed and with the full k-points, the best other state lies 0.2 meV per Mn lower. That is so slight that parallel spins are shown by convention. The list leaves out further states, from +10.7 up."]}}